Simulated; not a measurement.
{"material": "Pm-3m SrMg(110) on F-43m ZnTe(110)", "family": "metals on semiconductors and insulators", "design": {"substrate": "ZnTe", "film": "SrMg", "fit": 1}, "method": "One abrupt interface between two stoichiometric slabs in vacuum, at 0 K, with the film strained to the substrate. Each crystal was relaxed beforehand in r²SCAN+rVV10 in VASP. The learned potential PET-MAD ranked its faces and endings, and with D3 chose the arrangement, and but for a ferromagnet set the film's thinning and inner displacements and each slab's far face, which DFT holds as they are. r²SCAN+rVV10 in our DFT code (PAW, 480 eV, dipole correction) relaxed up to 6 Å on each side of the interface, and the same atoms of each slab alone, for up to three pairs of endings. The values are those of the pair with the highest work of separation less what its two cuts cost in the potential. Band edges are those of the unstrained bulk crystals in HSE06, plus any spin–orbit shift from r²SCAN in VASP, lined up by the atoms' potentials in each slab's middle, and followed to the interface along any field there.", "check_against_measurements": {"summary": "The barriers were compared with published measurements on 249 pairs, whatever face was measured and with a pair's two barriers related by its measured gap, and were 0.45 eV off for electrons and 0.53 for holes (root mean square), with the largest misses on wide gaps. Their differences between two substrates under one metal beat predicting none, though for electrons only narrowly without the gaps of over 5 eV, but those between two metals on one substrate didn't: they were 0.44 eV off against 0.38, though 70% of those measured at 0.2 eV or more had the right sign. The works were compared with those of 62 pairs, mostly from liquid drops on ceramics or glass and then raised by 28% (the median by which the solid metals' calculated surface energies exceed their liquids' measured surface tensions), and were 0.76 J/m² too high on average, most of all on nitrides, SiC and diamond, and their differences were worse than predicting none (1.04 against 0.54 J/m²). The dipole is unchecked. Where two metals' barriers were calculated to differ by 0.65 eV or more, the measured difference was typically a third of that, so a ranking of metals is the calculation's, and may not hold in real contacts. The 25 electron barriers that were calculated at 0.6 eV or less, with 1.5 eV or more for holes, were 0.5 eV too low on average. About a fifth of the library was added after this comparison: most of its magnets, ordered alloys and semimetals, every crystal of over 24 atoms, and those with Pr, Nd or a noble gas. Eleven electron barriers with those metals, seven of them Cr's, were then 0.77 eV off, or 0.43 without Cr on BN, which was 2.2 eV too low. Three more were stopped unfinished.", "properties": {"electron barrier": {"bar": "missed, with an error in a change of substrate of 0.63 eV, against a bar of 0.40 and 1.31 for predicting no change", "least_change_taken_as_resolved": "0.65 eV"}, "hole barrier": {"bar": "missed, with an error in a change of substrate of 0.80 eV, against a bar of 0.40 and 1.71 for predicting no change", "least_change_taken_as_resolved": "0.8 eV"}}, "failed": {"a barrier's change between two metals on one substrate": "an error of 0.44 eV, against a bar of 0.40 and 0.38 for predicting no change", "work of separation": "an error in a change of 1.04 J/m², against a bar of 0.45 and 0.54 for predicting no change"}}, "known_limit": "Against measurements of liquid metals on crystals with a gap, this method's works of separation did worse than predicting no change. They are those of ideal, clean faces, and can be many times the measured ones, above all on diamond, SiC and nitrides. Our DFT code often warns that a k-mesh, which is shifted off Γ, lacks the crystal's symmetry. For 107 bulk crystals with that warning, the HSE06 gaps were within 0.1 eV of VASP's. Its effect on the slabs is untested.", "warnings": ["Nothing tests whether the two crystals would react, or whether this interface could be grown. Other faces, endings or oxygen contents can give very different values."], "substrate": {"formula": "ZnTe", "space_group": "F-43m", "lattice_lengths_A": [6.085, 6.085, 6.085], "face": "(110)", "cells_in_the_ending": 1, "outer_planes_before_relaxing": "ZnTe, ZnTe at 2.2 Å", "hse06_gap_eV": 2.03, "spin_orbit_coupling_included": true, "bare_ionisation_energy_eV": 5.37, "bare_electron_affinity_eV": 3.34}, "film": {"formula": "SrMg", "space_group": "Pm-3m", "lattice_lengths_A": [4.179, 4.179, 4.179], "face": "(110)", "cells_in_the_ending": 1, "outer_planes_before_relaxing": "SrMg, SrMg at 3.0 Å", "bare_work_function_eV": 2.83}, "fit": "1 cell of SrMg(110) on 1 of ZnTe(110), with [001] along [1-10], in 26.2 Å² and 26 atoms; the film is strained by +3.0% and +3.0% in the plane and −1.7% along its normal", "values": {"electron_barrier_eV": 0.97, "hole_barrier_eV": 1.07, "work_of_separation_J_per_m2": 1.3, "shortest_distance_across_A": 2.89, "interface_dipole_eV": -1.47}, "standard_errors": {}, "definitions": {"electron_barrier_eV": "The substrate's conduction edge less the Fermi level.", "hole_barrier_eV": "The Fermi level less the substrate's valence edge.", "work_of_separation_J_per_m2": "The energy to part the interface into two relaxed slabs, with the film still strained.", "shortest_distance_across_A": "The shortest distance between an atom of the substrate and one of the film.", "interface_dipole_eV": "How far joining raises the film's levels against the substrate's, from where a common vacuum level puts them."}, "search": ["the learned potential PET-MAD, with D3's dispersion, relaxed 32 placings, and has a work of separation of 1.35 J/m² for this one", "ZnTe ends, before relaxing and in one cell of its face, in ZnTe, ZnTe at 2.2 Å", "SrMg ends, before relaxing and in one cell of its face, in SrMg, SrMg at 3.0 Å"], "other_endings": [], "bonding": "shortest distance across 2.89 Å (Mg–Zn, the film's atom first); contacts within 1.17 times their covalent radii and 0.7 Å of both atoms' shortest: Mg–Zn 7.6 per nm² at 2.89 Å, Mg–Te 3.8 per nm² at 2.96 Å, Sr–Te 7.6 per nm² at 3.28 Å, Sr–Zn 7.6 per nm² at 3.30–3.50 Å", "structure": {"cell_A": [[4.303, 0.0, 0.0], [0.0, 6.085, 0.0], [0.0, 0.0, 43.2]], "symbols": "Zn Te Zn Te Zn Te Zn Te Zn Te Zn Te Zn Te Zn Te Zn Te Sr Mg Sr Mg Sr Mg Sr Mg", "substrate_atoms": 18, "positions_from_the_learned_potential_A": [[4.3, 5.62, 8.29], [2.15, 4.4, 7.57], [2.15, 3.06, 9.83], [4.3, 1.53, 9.93], [0.0, 6.07, 12.08], [2.15, 4.55, 12.03], [2.15, 3.04, 14.2], [0.0, 1.52, 14.2], [0.0, 0.0, 16.35], [2.15, 4.56, 16.35], [2.15, 3.04, 18.5], [0.0, 1.52, 18.5], [4.3, 0.02, 20.67], [2.15, 4.6, 20.61], [2.16, 2.98, 22.64], [0.01, 1.51, 22.89], [4.3, 0.26, 25.35], [2.16, 4.61, 24.76], [4.3, 0.46, 35.63], [2.15, 3.51, 35.48], [4.3, 3.51, 32.7], [2.15, 0.47, 32.78], [0.0, 0.51, 29.87], [2.15, 3.63, 29.67], [0.0, 3.17, 26.75], [2.15, 0.14, 27.2]], "relaxed_positions_A": [[4.3, 5.62, 8.29], [2.15, 4.4, 7.57], [2.15, 3.06, 9.83], [4.3, 1.53, 9.93], [0.0, 6.07, 12.08], [2.15, 4.55, 12.03], [2.15, 3.04, 14.2], [0.0, 1.52, 14.2], [0.0, 0.0, 16.35], [2.15, 4.56, 16.35], [2.15, 3.04, 18.5], [0.0, 1.52, 18.5], [4.3, 0.01, 20.68], [2.15, 4.58, 20.62], [2.15, 2.97, 22.66], [0.0, 1.49, 22.87], [4.31, 0.28, 25.34], [2.15, 4.59, 24.79], [4.3, 0.42, 35.68], [2.15, 3.46, 35.53], [4.3, 3.47, 32.75], [2.15, 0.43, 32.83], [0.0, 0.53, 29.96], [2.15, 3.69, 29.72], [0.0, 3.21, 26.85], [2.15, 0.14, 27.26]], "largest_force_eV_per_A": 0.014}, "run_times": ["structure search with the learned potential PET-MAD and D3 (26 atoms): 101 s on 16 vCPUs (AMD EPYC).", "r²SCAN+rVV10 potentials and edges of a bulk crystal in our DFT code (2 atoms): 4 s on 16 vCPUs (AMD EPYC).", "HSE06 band edges of a bulk crystal in our DFT code (2 atoms): 26 s on 16 vCPUs (Intel Xeon).", "r²SCAN+rVV10 relaxation of a slab in our DFT code, 2 runs (18 to 26 atoms): 22 to 76 s each on 16 vCPUs (AMD EPYC, Intel Xeon).", "r²SCAN+rVV10 single point of a slab in our DFT code, 2 runs (18 to 26 atoms): 26 to 32 s each on 16 vCPUs (AMD EPYC).", "r²SCAN+rVV10 relaxation of a slab in our DFT code (8 atoms): 14 s on 16 vCPUs (AMD EPYC).", "r²SCAN+rVV10 single point of a slab in our DFT code (8 atoms): 28 s on 16 vCPUs (AMD EPYC)."]}